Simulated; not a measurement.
{"formula": "TaS4At", "space_group": "P-1", "property": "Bader charges", "method": {"name": "r²SCAN+rVV10, with Bader's analysis of the density", "program": "our DFT code", "known_error": "In our tests on over 100 crystals, our DFT code's and VASP's mean charges of an element differed by 0.01 e in the median, and by about 0.3 e at most, in perchlorates, where our DFT code's match a calculation with all the electrons."}, "notes": ["A Bader charge is not an oxidation state: in a salt it's usually smaller, and in an alloy it also counts how the atoms share the space.", "Our own script averages the atoms' charges, and gives any maximum of the density on a bond between two like atoms of a non-metal or metalloid to those atoms.", "Electrons between the atoms, as in an electride, count as an atom's unless the density has a maximum there.", "The values leave out spin–orbit coupling.", "The remaining notes are on the crystal's structure and ground state.", "Nearly all the compounds of At from which the hull is built are copies of like elements' compounds, so a missing competing phase is likelier than usual.", "Spin–orbit coupling, left out unless a result names it, is strong in At. In our r²SCAN tests it raised four astatides' formation energies by 0.2 eV per At atom, lowered KAtF₄'s by as much, and narrowed the astatides' gaps by up to 0.9 eV."], "caution": "The crystal's structure or ground state is in some doubt; see the notes after the results.", "structure": {"cell": {"a": 6.276, "b": 6.945, "c": 7.72, "alpha": 99.49, "beta": 103.21, "gamma": 100.92}, "sites": [["Ta", "2i", 0.25, 0.0006, 0.4996], ["S", "2i", 0.0232, 0.848, 0.6917], ["S", "2i", 0.0863, 0.296, 0.5872], ["S", "2i", 0.4126, 0.9484, 0.229], ["S", "2i", 0.4778, 0.7609, 0.6025], ["At", "2i", 0.2504, 0.474, 0.021]], "relaxed_in": "r²SCAN+rVV10", "starting_structure": "a guess, made by putting other elements into another crystal's structure, with its cell estimated from like compounds, by learned potentials and a fit to DFT's volumes"}, "values": {"mean_charges_e": {"Ta": 1.95, "S": -0.47, "At": -0.06}, "mean_basin_volumes_Å3": {"Ta": 12.1, "S": 25.1, "At": 44.1}}, "ground_state": {"method": "r²SCAN+rVV10", "program": "our DFT code", "energy_above_hull_meV_per_atom": 46, "magnetic_order": "none"}, "notes_on_the_results": {"notes": ["The remaining notes are on the crystal's structure and ground state.", "The ground state's bands, in r²SCAN+rVV10, touch or overlap only slightly, and that functional can close a real gap."]}, "run_times": {"this_property": ["Our DFT code, r²SCAN+rVV10 single point with Bader charges (12 atoms, 336 k-points): 52 s on 16 vCPUs (Intel Xeon)."]}}